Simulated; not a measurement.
{"material": "Ia-3 Y₂O₃(110) on I23 Bi₁₂SiO₂₀(110)", "family": "junctions of semiconductors and insulators", "design": {"substrate": "Bi12SiO20", "film": "Y2O3", "fit": 1}, "method": "One abrupt interface between two stoichiometric slabs in vacuum, at 0 K, with the film strained to the substrate. Indices are on the axes of each space group's standard setting. Each crystal was relaxed beforehand in r²SCAN+rVV10 in VASP. The learned potential PET-MAD ranked its faces and endings, and with D3 chose the arrangement, and but for magnetic metals and some other magnets set the film's thinning and inner displacements and each slab's far face, which DFT holds as they are. r²SCAN+rVV10 in our DFT code (PAW, 480 eV, dipole correction) relaxed up to 6 Å on each side of the interface, and the same atoms of each slab alone, for up to three pairs of endings. The values are those of the pair with the highest work of separation less the cost of its two cuts, which is the potential's less what the bare slabs gain in DFT. Band edges are those of the unstrained bulk crystals in HSE06, plus any spin–orbit shift, lined up by the atoms' potentials in each slab's middle, and followed to the interface along any field there. The spin–orbit shifts of Bi₁₂SiO₂₀ are HSE06's own, on that build. They're how far the whole zone's edges move, against the mean potential, when the coupling is turned on. The spin–orbit shifts of Y₂O₃ are from r²SCAN in VASP.", "check_against_measurements": {"summary": "The valence offsets were compared with published measurements on 103 pairs, whatever face was measured, and the conduction offsets on 40, many of them derived from measured gaps. They were 0.91 and 0.93 eV off (root mean square). Half of the valence offsets were within 0.38 eV, but 19 missed by over 1 eV, and the worst by 3.9 eV. Sorted afterwards, those with a face that is said to be made neutral by a partly filled plane, or with a warning of a field, did no better than predicting no change, and those with a gap of over 6 eV were about 1.2 eV off. The work and the dipole are unchecked. About a fifth of the library was added after this comparison: most of its magnets, ordered alloys and semimetals, every crystal of over 24 atoms, and those with Pr, Nd or a noble gas.", "properties": {"valence offset": {"bar": "missed, with a mean error in a change of 0.92 eV, against a bar of 0.35 and 1.76 for predicting no change", "least_change_taken_as_resolved": "0.95 eV"}, "conduction offset": {"bar": "missed, with a mean error in a change of 0.70 eV, against a bar of 0.35 and 1.42 for predicting no change", "least_change_taken_as_resolved": "0.95 eV"}}}, "warnings": ["Only those faces of Bi₁₂SiO₂₀ that have small cells were tried, so it may have one of lower energy.", "Only those faces of Y₂O₃ that have small cells were tried, so it may have one of lower energy.", "Nothing tests how far the two crystals would react in time, or whether this interface could be grown. Other faces, endings or oxygen contents can give very different values."], "caution": "Some of these results are doubtful; see the notes after them.", "substrate": {"formula": "Bi12SiO20", "space_group": "I23", "lattice_lengths_A": [10.07, 10.07, 10.07], "face": "(110)", "cells_in_the_ending": 1, "outer_planes_before_relaxing": "Bi, O₄ at 0.9 Å, Bi₂ at 1.3 Å, O₂ at 1.9 Å (the cut goes through a plane of Bi₂, and leaves it partly filled, with Bi)", "on_the_relaxed_bare_face": "each element's outermost atom lies at a depth of 0.0 Å for Bi, 0.3 Å for O and 3.3 Å for Si", "hse06_gap_eV": 3.2, "r2scan_rvv10_gap_without_spin_orbit_coupling_eV": 2.82, "spin_orbit_coupling_included": true, "bare_ionisation_energy_eV": 6.2, "bare_electron_affinity_eV": 3.0}, "film": {"formula": "Y2O3", "space_group": "Ia-3", "lattice_lengths_A": [10.585, 10.585, 10.585], "face": "(110)", "cells_in_the_ending": 1, "outer_planes_before_relaxing": "YO₃, Y₃O₂ at 0.4 Å, O at 0.6 Å, Y₃O₃ at 2.1 Å", "on_the_relaxed_bare_face": "each element's outermost atom lies at a depth of 0.0 Å for O and 0.1 Å for Y", "note": "The lattice lengths are the unstrained crystal's, and the bare levels the strained film's.", "hse06_gap_eV": 5.68, "r2scan_rvv10_gap_without_spin_orbit_coupling_eV": 4.61, "spin_orbit_coupling_included": true, "bare_ionisation_energy_eV": 6.06, "bare_electron_affinity_eV": 0.38}, "fit": "1 cell of Y₂O₃(110) on 1 of Bi₁₂SiO₂₀(110), with [1-11] along [1-1-1], in 71.7 Å² and 199 atoms; the film is strained by −4.9% and −4.9% in the plane and +4.7% along its normal", "values": {"valence_offset_eV": -0.8, "conduction_offset_eV": 1.68, "work_of_separation_J_per_m2": 1.3, "shortest_distance_across_A": 2.17, "interface_dipole_eV": -0.93, "alignment": "straddling (type I), with the lower conduction edge in Bi₁₂SiO₂₀ and the higher valence edge in Bi₁₂SiO₂₀"}, "standard_errors": {"valence_offset_eV": 0.22, "conduction_offset_eV": 0.22, "interface_dipole_eV": 0.11}, "definitions": {"valence_offset_eV": "The film's valence edge less the substrate's.", "conduction_offset_eV": "The film's conduction edge less the substrate's.", "work_of_separation_J_per_m2": "The energy to part the interface into two relaxed slabs, with the film still strained.", "shortest_distance_across_A": "The shortest distance between an atom of the substrate and one of the film.", "interface_dipole_eV": "How far joining raises the film's levels against the substrate's, from where a common vacuum level puts them.", "standard_errors": "Rough allowances for tied endings, a field in a slab, charge in r²SCAN's bands or a semimetal's gap on the k-mesh. They aren't statistical, and leave out the method's own error."}, "search": ["the learned potential PET-MAD, with D3's dispersion, relaxed 64 placings of 2 pairs of endings, and has a work of separation of 1.35 J/m² for this one", "Bi₁₂SiO₂₀ ends, before relaxing and in one cell of its face, in Bi, O₄ at 0.9 Å, Bi₂ at 1.3 Å, O₂ at 1.9 Å (the cut goes through a plane of Bi₂, and leaves it partly filled, with Bi)", "Y₂O₃ ends, before relaxing and in one cell of its face, in YO₃, Y₃O₂ at 0.4 Å, O at 0.6 Å, Y₃O₃ at 2.1 Å"], "other_endings": ["in the same DFT with Y₂O₃ ending in Y₃O₃, YO₃ at 0.4 Å, YO₃ at 1.9 Å, Y₃O₂ at 2.2 Å, which ranks 0.01 J/m² behind: valence offset −0.35 eV, conduction offset +2.13 eV, dipole −0.71 eV and work of separation 1.29 J/m², with a bare ionisation energy of 5.84 eV for Y₂O₃ and O–Bi nearest across (its joined cell's furthest atom, of O, moved 1.48 Å; less sure, for a rearranged joined cell)", "another pair of endings ties with the first, in this ranking or in the potential's alone, so its values could have come first"], "bonding": "shortest distance across 2.17 Å (O–Bi, the film's atom first); contacts within 1.17 times their covalent radii and 0.7 Å of both atoms' shortest: O–Bi 4.2 per nm² at 2.17–2.42 Å, Y–O 5.6 per nm² at 2.23–2.50 Å", "structure": {"cell_A": [[8.721, 0.0, 0.0], [-2.907, 8.222, 0.0], [0.0, 0.0, 53.76]], "symbols": "Bi O O O O Bi Bi O O O Bi Bi Bi O Si O O O O O Bi Bi Bi O O O Bi Bi O O O O Bi Bi O O O O Bi Bi O O O Bi Bi Bi O Si O O O O O Bi Bi Bi O O O Bi Bi O O O O Bi Bi O O O O Bi Bi O O O Bi Bi Bi O Si O O O O O Bi Bi Bi O O O Bi Bi O O O O Bi Y O O O Y Y O O O Y O Y O O Y Y O O Y O Y O O O Y Y O O O Y O Y O O Y Y O O Y O Y O O O Y Y O O O Y O Y O O Y Y O O Y O Y O O O Y Y O O O Y O Y O O Y Y O O Y O Y O O O Y Y O O O Y O Y O O Y Y O O Y O", "substrate_atoms": 99, "positions_from_the_learned_potential_A": [[3.47, 3.19, 6.58], [1.59, 1.89, 6.87], [2.06, 4.57, 7.17], [1.92, 7.92, 7.26], [-1.05, 3.58, 7.39], [2.67, 0.12, 7.73], [6.58, 5.4, 7.77], [4.86, 4.26, 7.92], [3.65, 1.93, 8.36], [5.26, 7.29, 8.63], [0.71, 3.27, 8.38], [2.71, 6.47, 8.5], [5.87, 1.79, 8.86], [0.63, 5.91, 9.02], [5.8, 8.16, 9.89], [2.39, 8.22, 9.96], [6.92, 5.02, 9.86], [1.66, 0.06, 9.79], [8.1, 1.47, 9.9], [5.29, 2.65, 10.73], [-0.1, 6.06, 10.95], [5.06, 4.82, 11.02], [2.81, 2.0, 11.26], [5.4, 7.44, 11.31], [0.61, 4.08, 11.52], [2.28, 6.17, 11.77], [2.86, 8.16, 12.07], [-0.75, 2.69, 12.27], [3.64, 0.46, 12.42], [6.44, 4.75, 12.61], [3.53, 3.5, 12.66], [1.15, 1.62, 12.71], [-1.99, 7.75, 13.41], [2.15, 4.82, 13.51], [4.05, 5.73, 14.21], [7.94, 0.39, 14.27], [-0.58, 3.54, 14.32], [2.13, 7.7, 14.5], [5.69, 4.3, 14.65], [3.83, 1.31, 14.86], [2.13, 0.14, 15.18], [6.55, 6.06, 15.37], [2.36, 3.33, 15.68], [3.83, 7.39, 15.68], [-0.04, 2.27, 15.88], [-0.04, 6.02, 16.0], [6.55, 1.7, 16.16], [2.91, 4.11, 17.02], [-0.53, 4.11, 17.02], [4.05, 0.87, 17.02], [4.56, 4.11, 17.02], [2.36, 5.67, 17.02], [-0.58, 6.74, 17.88], [5.69, 1.96, 18.05], [2.15, 0.71, 18.16], [5.69, 6.07, 18.37], [2.36, 3.33, 18.37], [3.53, 8.19, 18.68], [-0.58, 2.05, 18.87], [-0.04, 4.04, 19.19], [2.15, 6.8, 19.39], [6.55, 4.57, 19.54], [3.53, 0.64, 19.73], [-2.28, 7.62, 19.78], [4.05, 5.73, 19.83], [3.83, 3.64, 20.53], [7.97, 0.71, 20.63], [1.15, 1.62, 21.33], [2.13, 4.5, 21.39], [2.33, 7.65, 21.44], [-0.78, 3.58, 21.63], [2.78, 0.19, 21.77], [6.73, 5.42, 21.98], [5.07, 4.19, 22.3], [3.6, 1.95, 22.55], [5.19, 7.42, 22.65], [0.91, 3.23, 22.81], [2.85, 6.34, 22.96], [5.74, 1.96, 23.09], [0.74, 5.88, 23.34], [5.74, 8.22, 23.98], [2.4, 8.13, 24.24], [-1.73, 5.04, 24.17], [-1.35, 8.12, 23.98], [-0.54, 1.56, 23.93], [5.45, 2.65, 25.01], [-0.3, 6.27, 25.13], [5.03, 4.8, 25.45], [2.65, 1.74, 25.78], [5.12, 7.5, 25.3], [0.62, 4.43, 26.01], [3.18, 6.38, 27.06], [6.12, 0.13, 26.18], [-0.85, 3.03, 26.59], [3.85, 0.39, 26.87], [6.45, 4.77, 26.99], [3.51, 3.53, 26.54], [1.09, 1.81, 27.25], [2.2, 4.6, 27.82], [-1.96, 7.59, 47.15], [5.44, 3.38, 47.18], [3.15, 5.93, 47.09], [-1.25, 5.57, 47.15], [0.92, 5.93, 46.94], [6.58, 1.67, 46.86], [1.22, 3.84, 46.73], [0.06, 8.04, 46.8], [-0.09, 1.24, 46.98], [3.4, 3.75, 46.66], [5.76, 0.46, 45.33], [6.4, 4.71, 45.46], [5.85, 6.97, 45.28], [2.85, 2.25, 45.09], [0.68, 2.49, 45.15], [3.58, 6.62, 45.05], [7.2, 2.74, 45.04], [1.34, 6.3, 44.8], [3.65, 0.29, 44.73], [4.28, 4.56, 44.76], [6.65, 1.37, 43.35], [1.28, 3.71, 43.26], [-1.65, 5.17, 43.26], [0.16, 1.24, 43.23], [-2.46, 7.3, 43.08], [3.41, 3.32, 43.1], [-0.35, 7.76, 42.94], [3.99, 7.41, 42.94], [4.53, 1.45, 42.92], [0.5, 5.67, 42.81], [4.3, 4.51, 41.45], [0.48, 2.53, 41.42], [6.93, 2.34, 41.37], [1.65, 6.7, 41.19], [6.48, 4.54, 41.13], [3.58, 0.43, 41.13], [2.6, 2.39, 41.08], [6.04, 6.75, 40.9], [3.77, 6.56, 40.85], [-0.05, 4.58, 40.81], [3.73, 3.41, 39.46], [-0.28, 7.65, 39.33], [0.26, 1.7, 39.31], [4.58, 1.33, 39.3], [6.71, 1.78, 39.17], [0.82, 5.79, 39.18], [4.09, 7.85, 39.04], [5.88, 3.89, 39.04], [2.95, 5.37, 39.02], [-2.39, 7.73, 38.89], [-0.02, 4.56, 37.54], [3.47, 0.6, 37.5], [2.9, 2.81, 37.45], [5.75, 6.33, 37.27], [3.58, 6.6, 37.22], [0.67, 2.49, 37.21], [1.41, 6.87, 37.16], [7.17, 2.17, 36.98], [6.59, 4.38, 36.93], [1.37, 0.42, 36.89], [0.83, 5.47, 35.54], [4.2, 7.83, 35.41], [4.18, 1.08, 35.39], [3.07, 5.35, 35.39], [3.35, 3.2, 35.26], [-2.39, 7.41, 35.25], [5.48, 3.65, 35.13], [1.08, 3.28, 35.12], [-1.29, 5.54, 35.1], [6.33, 1.57, 34.97], [1.39, 0.42, 33.63], [3.39, 6.63, 33.59], [1.11, 6.43, 33.52], [7.46, 2.6, 33.36], [3.56, 0.42, 33.3], [6.5, 4.55, 33.25], [5.51, 6.49, 33.25], [3.18, 2.67, 33.06], [0.87, 2.46, 33.01], [5.74, 0.47, 33.0], [-2.05, 7.46, 31.63], [5.64, 3.56, 31.29], [3.2, 5.91, 31.48], [-1.23, 5.42, 31.43], [0.9, 5.86, 31.3], [6.56, 1.65, 31.42], [1.22, 3.67, 31.16], [0.08, 8.02, 31.21], [-0.06, 1.2, 31.23], [3.48, 3.68, 31.01], [5.88, 0.68, 29.59], [6.36, 4.81, 29.4], [5.91, 6.97, 29.62], [2.91, 2.2, 29.53], [0.79, 2.14, 29.49], [3.75, 6.84, 29.46], [-0.79, 3.38, 28.74], [1.46, 6.41, 29.26], [3.83, 0.32, 29.1], [4.16, 4.72, 29.11]], "relaxed_positions_A": [[3.47, 3.19, 6.58], [1.59, 1.89, 6.87], [2.06, 4.57, 7.17], [1.92, 7.92, 7.26], [-1.05, 3.58, 7.39], [2.67, 0.12, 7.73], [6.58, 5.4, 7.77], [4.86, 4.26, 7.92], [3.65, 1.93, 8.36], [5.26, 7.29, 8.63], [0.71, 3.27, 8.38], [2.71, 6.47, 8.5], [5.87, 1.79, 8.86], [0.63, 5.91, 9.02], [5.8, 8.16, 9.89], [2.39, 8.22, 9.96], [6.92, 5.02, 9.86], [1.66, 0.06, 9.79], [8.1, 1.47, 9.9], [5.29, 2.65, 10.73], [-0.1, 6.06, 10.95], [5.06, 4.82, 11.02], [2.81, 2.0, 11.26], [5.4, 7.44, 11.31], [0.61, 4.08, 11.52], [2.28, 6.17, 11.77], [2.86, 8.16, 12.07], [-0.75, 2.69, 12.27], [3.64, 0.46, 12.42], [6.44, 4.75, 12.61], [3.53, 3.5, 12.66], [1.15, 1.62, 12.71], [-1.99, 7.75, 13.41], [2.15, 4.82, 13.51], [4.05, 5.73, 14.21], [7.94, 0.39, 14.27], [-0.58, 3.54, 14.32], [2.13, 7.7, 14.5], [5.69, 4.3, 14.65], [3.83, 1.31, 14.86], [2.13, 0.14, 15.18], [6.55, 6.06, 15.37], [2.36, 3.33, 15.68], [3.83, 7.39, 15.68], [-0.04, 2.27, 15.88], [-0.04, 6.02, 16.0], [6.55, 1.7, 16.16], [2.91, 4.11, 17.02], [-0.53, 4.11, 17.02], [4.05, 0.87, 17.02], [4.56, 4.11, 17.02], [2.36, 5.67, 17.02], [-0.58, 6.74, 17.88], [5.69, 1.96, 18.05], [2.15, 0.71, 18.16], [5.69, 6.07, 18.37], [2.36, 3.33, 18.37], [3.53, 8.19, 18.68], [-0.58, 2.05, 18.87], [-0.04, 4.04, 19.19], [2.15, 6.8, 19.39], [6.55, 4.57, 19.54], [3.53, 0.64, 19.73], [-2.28, 7.62, 19.78], [4.05, 5.73, 19.83], [3.83, 3.64, 20.53], [7.97, 0.71, 20.63], [1.15, 1.62, 21.33], [2.13, 4.5, 21.39], [2.33, 7.65, 21.44], [-0.78, 3.58, 21.63], [2.78, 0.19, 21.77], [6.73, 5.42, 21.98], [5.07, 4.19, 22.3], [3.59, 1.95, 22.54], [5.19, 7.41, 22.64], [0.9, 3.23, 22.81], [2.85, 6.34, 22.96], [5.74, 1.97, 23.09], [0.74, 5.88, 23.34], [5.73, 8.21, 23.97], [2.39, 8.13, 24.23], [-1.73, 5.03, 24.17], [-1.35, 8.11, 23.98], [-0.55, 1.56, 23.93], [5.43, 2.64, 25.01], [-0.3, 6.27, 25.12], [5.03, 4.79, 25.45], [2.67, 1.74, 25.77], [5.11, 7.49, 25.3], [0.63, 4.42, 26.0], [3.18, 6.39, 27.06], [6.11, 0.12, 26.17], [-0.84, 3.02, 26.59], [3.86, 0.39, 26.87], [6.45, 4.77, 26.99], [3.52, 3.53, 26.55], [1.11, 1.82, 27.24], [2.2, 4.6, 27.81], [-1.96, 7.59, 47.15], [5.44, 3.38, 47.18], [3.15, 5.93, 47.08], [-1.24, 5.57, 47.15], [0.92, 5.93, 46.93], [6.58, 1.67, 46.85], [1.23, 3.84, 46.72], [0.06, 8.04, 46.8], [-0.08, 1.24, 46.97], [3.41, 3.75, 46.66], [5.77, 0.46, 45.32], [6.4, 4.71, 45.46], [5.85, 6.97, 45.28], [2.86, 2.25, 45.09], [0.68, 2.49, 45.15], [3.59, 6.62, 45.04], [7.21, 2.74, 45.03], [1.34, 6.3, 44.8], [3.66, 0.29, 44.73], [4.28, 4.56, 44.75], [6.65, 1.37, 43.35], [1.29, 3.71, 43.26], [-1.65, 5.17, 43.26], [0.16, 1.24, 43.23], [-2.46, 7.31, 43.08], [3.42, 3.32, 43.1], [-0.34, 7.76, 42.93], [3.99, 7.41, 42.93], [4.53, 1.45, 42.91], [0.51, 5.67, 42.81], [4.3, 4.51, 41.45], [0.49, 2.53, 41.42], [6.93, 2.34, 41.36], [1.65, 6.7, 41.19], [6.49, 4.55, 41.13], [3.58, 0.43, 41.13], [2.6, 2.39, 41.07], [6.05, 6.75, 40.9], [3.77, 6.56, 40.84], [-0.05, 4.58, 40.81], [3.73, 3.41, 39.46], [-0.28, 7.65, 39.33], [0.26, 1.7, 39.31], [4.59, 1.33, 39.3], [6.71, 1.78, 39.17], [0.83, 5.79, 39.17], [4.09, 7.85, 39.04], [5.88, 3.89, 39.03], [2.96, 5.37, 39.02], [-2.39, 7.73, 38.88], [-0.02, 4.56, 37.53], [3.48, 0.6, 37.5], [2.9, 2.81, 37.45], [5.75, 6.33, 37.27], [3.58, 6.6, 37.21], [0.67, 2.49, 37.21], [1.41, 6.87, 37.16], [7.17, 2.17, 36.98], [6.59, 4.38, 36.93], [1.37, 0.42, 36.89], [0.83, 5.47, 35.54], [4.21, 7.83, 35.41], [4.19, 1.08, 35.39], [3.07, 5.35, 35.38], [3.36, 3.2, 35.25], [-2.39, 7.41, 35.25], [5.48, 3.65, 35.12], [1.09, 3.28, 35.12], [-1.28, 5.55, 35.1], [6.34, 1.57, 34.97], [1.39, 0.42, 33.63], [3.39, 6.64, 33.59], [1.11, 6.44, 33.52], [7.46, 2.6, 33.35], [3.56, 0.43, 33.3], [6.5, 4.55, 33.25], [5.52, 6.49, 33.25], [3.18, 2.67, 33.06], [0.88, 2.46, 33.01], [5.75, 0.48, 32.99], [-2.04, 7.46, 31.63], [5.64, 3.57, 31.28], [3.21, 5.92, 31.48], [-1.22, 5.42, 31.42], [0.9, 5.86, 31.3], [6.57, 1.66, 31.41], [1.22, 3.67, 31.15], [0.08, 8.01, 31.21], [-0.05, 1.2, 31.24], [3.48, 3.69, 31.02], [5.87, 0.67, 29.59], [6.35, 4.81, 29.39], [5.92, 6.97, 29.62], [2.92, 2.2, 29.55], [0.8, 2.14, 29.48], [3.75, 6.84, 29.46], [-0.82, 3.34, 28.74], [1.46, 6.4, 29.26], [3.82, 0.31, 29.1], [4.15, 4.72, 29.11]], "largest_force_eV_per_A": 0.019}, "notes_on_the_results": {"warnings": ["Bi₁₂SiO₂₀'s bare levels, and so the dipole, are those of its partly filled plane, and may be far from a real surface's. So may the line-up, where the crystals hardly bond.", "In the slab of Y₂O₃, the elements' potentials have shifted from the bulk's by amounts that differ by 0.39 eV, and their mean places its edges.", "The joined cell has rearranged, moving an atom of O in Bi₁₂SiO₂₀ by 1.4 Å, and another search could end elsewhere.", "The comparison with measurements had no search of the whole zone, and took every spin–orbit shift from r²SCAN, so it doesn't test how the edges of Bi₁₂SiO₂₀ are found here."]}, "run_times": ["structure search with the learned potential PET-MAD and D3 (199 atoms): 977 s on 16 vCPUs (AMD EPYC).", "r²SCAN+rVV10 potentials and edges of a bulk crystal in our DFT code, 2 runs (33 to 40 atoms): 9 to 11 s each on 16 vCPUs (AMD EPYC).", "HSE06 band edges of a bulk crystal in our DFT code, 2 runs (33 to 40 atoms): 12 to 18 s each on 60 vCPUs (AMD EPYC).", "r²SCAN+rVV10 relaxation of a slab in our DFT code, 5 runs (99 to 199 atoms): 51 to 695 s each on 16 vCPUs (Intel Xeon).", "r²SCAN+rVV10 single point of a slab in our DFT code, 2 runs (199 atoms): 196 to 215 s each on 60 vCPUs (Intel Xeon).", "r²SCAN+rVV10 single point of a slab in our DFT code, 3 runs (99 to 100 atoms): 83 to 152 s each on 16 vCPUs (Intel Xeon).", "HSE06 band edges of Bi₁₂SiO₂₀, at listed points and over the zone, in our DFT code (33 atoms): 38 s on 16 vCPUs (AMD EPYC).", "HSE06 band edges of Bi₁₂SiO₂₀ over the zone, without and with spin–orbit coupling, each started from r²SCAN, in our DFT code (33 atoms): 369 s on 16 vCPUs (Intel Xeon).", "HSE06 band edges of Y₂O₃, at listed points and over the zone, in our DFT code (40 atoms): 21 s on 16 vCPUs (AMD EPYC)."]}